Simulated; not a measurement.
{"series": "Diffusion of S along grain boundaries of Ni (fcc)", "what_changes": "the boundary", "about": "These values are gathered from the members' own records, and the series may have further members that aren't given here. A pair of members is compared in the methods that have both. The methods disagree on it if two put it in opposite orders, each by more than any stated margin, and it's otherwise too close to tell if one is within that margin. Signs are counted likewise. A percentage is null where the mean size is within the margin. Agreement between methods doesn't show that they're right.", "quantities": [{"quantity": "activation energy in the easiest direction, in eV", "methods_and_checks": ["Each activation energy counts from the lowest state in its own cell, so a boundary that binds the mover can have a higher one than the crystal and still carry more. H, B, C, N and O were made to travel only as interstitials. This sort missed its lab check, of activation energies in metals. Differences between guests in one metal were off by 0.41 eV, or 148% of their measured size. Differences between metals' self-diffusion were off by 0.50 eV, or 54% of their measured size. Most guests' measurements are of the triple product, which includes segregation, and were compared with the route's top over the guest in the perfect crystal. The median of three of our higher-energy boundaries stood for a polycrystal. Each was taken in its easiest direction, though a real polycrystal needs the harder ones too."], "members": [{"member": "Σ11 (113)[1-10] symmetric tilt boundary"}, {"member": "Σ3 (112)[1-10] symmetric tilt boundary"}, {"member": "Σ9 (221)[1-10] symmetric tilt boundary"}, {"member": "Σ5 (310)[001] symmetric tilt boundary"}, {"member": "Σ5 (210)[001] symmetric tilt boundary"}]}, {"quantity": "segregation energy of the lowest state, in eV (negative where it's bound)", "methods_and_checks": ["Each activation energy counts from the lowest state in its own cell, so a boundary that binds the mover can have a higher one than the crystal and still carry more. H, B, C, N and O were made to travel only as interstitials. This sort missed its lab check, of activation energies in metals. Differences between guests in one metal were off by 0.41 eV, or 148% of their measured size. Differences between metals' self-diffusion were off by 0.50 eV, or 54% of their measured size. Most guests' measurements are of the triple product, which includes segregation, and were compared with the route's top over the guest in the perfect crystal. The median of three of our higher-energy boundaries stood for a polycrystal. Each was taken in its easiest direction, though a real polycrystal needs the harder ones too."], "members": [{"member": "Σ11 (113)[1-10] symmetric tilt boundary"}, {"member": "Σ3 (112)[1-10] symmetric tilt boundary"}, {"member": "Σ9 (221)[1-10] symmetric tilt boundary"}, {"member": "Σ5 (310)[001] symmetric tilt boundary"}, {"member": "Σ5 (210)[001] symmetric tilt boundary"}]}, {"quantity": "activation energy in the easiest direction less the perfect crystal's, in eV", "methods_and_checks": ["Each activation energy counts from the lowest state in its own cell, so a boundary that binds the mover can have a higher one than the crystal and still carry more. H, B, C, N and O were made to travel only as interstitials. This sort missed its lab check, of activation energies in metals. Differences between guests in one metal were off by 0.41 eV, or 148% of their measured size. Differences between metals' self-diffusion were off by 0.50 eV, or 54% of their measured size. Most guests' measurements are of the triple product, which includes segregation, and were compared with the route's top over the guest in the perfect crystal. The median of three of our higher-energy boundaries stood for a polycrystal. Each was taken in its easiest direction, though a real polycrystal needs the harder ones too."], "members": [{"member": "Σ11 (113)[1-10] symmetric tilt boundary"}, {"member": "Σ3 (112)[1-10] symmetric tilt boundary"}, {"member": "Σ9 (221)[1-10] symmetric tilt boundary"}, {"member": "Σ5 (310)[001] symmetric tilt boundary"}, {"member": "Σ5 (210)[001] symmetric tilt boundary"}]}, {"quantity": "activation energy of that mover's dilute flux in the easiest direction less the perfect crystal's, in eV (with the segregation energy counted)", "methods_and_checks": ["Each activation energy counts from the lowest state in its own cell, so a boundary that binds the mover can have a higher one than the crystal and still carry more. H, B, C, N and O were made to travel only as interstitials. This sort missed its lab check, of activation energies in metals. Differences between guests in one metal were off by 0.41 eV, or 148% of their measured size. Differences between metals' self-diffusion were off by 0.50 eV, or 54% of their measured size. Most guests' measurements are of the triple product, which includes segregation, and were compared with the route's top over the guest in the perfect crystal. The median of three of our higher-energy boundaries stood for a polycrystal. Each was taken in its easiest direction, though a real polycrystal needs the harder ones too."], "members": [{"member": "Σ11 (113)[1-10] symmetric tilt boundary"}, {"member": "Σ3 (112)[1-10] symmetric tilt boundary"}, {"member": "Σ9 (221)[1-10] symmetric tilt boundary"}, {"member": "Σ5 (310)[001] symmetric tilt boundary"}, {"member": "Σ5 (210)[001] symmetric tilt boundary"}]}]}